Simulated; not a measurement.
{"material": "R-3m PtCoO₂(01-12) on I4₁/amd NbBO₄(100)", "family": "metals on semiconductors and insulators", "design": {"substrate": "NbBO4", "film": "PtCoO2", "fit": 1}, "method": "One abrupt interface between two stoichiometric slabs in vacuum, at 0 K, with the film strained to the substrate. Indices are on the axes of each space group's standard setting. Each crystal was relaxed beforehand in r²SCAN+rVV10 in VASP. The learned potential PET-MAD ranked its faces and endings, and with D3 chose the arrangement, and but for magnetic metals and some other magnets set the film's thinning and inner displacements and each slab's far face, which DFT holds as they are. r²SCAN+rVV10 in our DFT code (PAW, 480 eV, dipole correction) relaxed up to 6 Å on each side of the interface, and the same atoms of each slab alone, for up to three pairs of endings. The values are those of the pair with the highest work of separation less the cost of its two cuts, which is the potential's less what the bare slabs gain in DFT. Band edges are those of the unstrained bulk crystals in HSE06, plus any spin–orbit shift from r²SCAN in VASP, lined up by the atoms' potentials in each slab's middle, and followed to the interface along any field there.", "check_against_measurements": {"summary": "The barriers were compared with published measurements on 249 pairs, whatever face was measured and with a pair's two barriers related by its measured gap, and were 0.45 eV off for electrons and 0.53 for holes (root mean square), with the largest misses on wide gaps. Their differences between two substrates under one metal beat predicting none, though for electrons only narrowly without the gaps of over 5 eV, but those between two metals on one substrate didn't: they were 0.44 eV off against 0.38, though 70% of those measured at 0.2 eV or more had the right sign. The works were compared with those of 62 pairs, mostly from liquid drops on ceramics or glass and then raised by 28% (the median by which the solid metals' calculated surface energies exceed their liquids' measured surface tensions), and were 0.76 J/m² too high on average, most of all on nitrides, SiC and diamond, and their differences were worse than predicting none (1.04 against 0.54 J/m²). The dipole is unchecked. Where two metals' barriers were calculated to differ by 0.65 eV or more, the measured difference was typically a third of that, so a ranking of metals is the calculation's, and may not hold in real contacts. The 25 electron barriers that were calculated at 0.6 eV or less, with 1.5 eV or more for holes, were 0.5 eV too low on average. About a fifth of the library was added after this comparison: most of its magnets, ordered alloys and semimetals, every crystal of over 24 atoms, and those with Pr, Nd or a noble gas. Eleven electron barriers with those metals, seven of them Cr's, were then 0.77 eV off, or 0.43 without Cr on BN, which was 2.2 eV too low. Three more were stopped unfinished.", "properties": {"electron barrier": {"bar": "missed, with an error in a change of substrate of 0.63 eV, against a bar of 0.40 and 1.31 for predicting no change", "least_change_taken_as_resolved": "0.65 eV"}, "hole barrier": {"bar": "missed, with an error in a change of substrate of 0.80 eV, against a bar of 0.40 and 1.71 for predicting no change", "least_change_taken_as_resolved": "0.8 eV"}}, "failed": {"a barrier's change between two metals on one substrate": "an error of 0.44 eV, against a bar of 0.40 and 0.38 for predicting no change", "work of separation": "an error in a change of 1.04 J/m², against a bar of 0.45 and 0.54 for predicting no change"}}, "warnings": ["Nothing tests how far the two crystals would react in time, or whether this interface could be grown. Other faces, endings or oxygen contents can give very different values."], "caution": "Some of these results are doubtful; see the notes after them.", "substrate": {"formula": "NbBO4", "space_group": "I4_1/amd", "lattice_lengths_A": [6.216, 6.216, 5.482], "face": "(100)", "cells_in_the_ending": 1, "outer_planes_before_relaxing": "O₂, Nb₂B₂O₄ at 1.1 Å, O₂ at 2.2 Å", "on_the_relaxed_bare_face": "each element's outermost atom lies at a depth of 0.0 Å for O, 1.0 Å for B and 1.1 Å for Nb", "hse06_gap_eV": 4.3, "r2scan_rvv10_gap_without_spin_orbit_coupling_eV": 3.18, "spin_orbit_coupling_included": true, "bare_ionisation_energy_eV": 8.84, "bare_electron_affinity_eV": 4.53}, "film": {"formula": "PtCoO2", "space_group": "R-3m", "lattice_lengths_A": [2.815, 2.815, 17.819], "face": "(01-12)", "cells_in_the_ending": 1, "outer_planes_before_relaxing": "O, PtCo at 0.5 Å, O at 1.1 Å, O at 2.4 Å", "on_the_relaxed_bare_face": "each element's outermost atom lies at a depth of 0.0 Å for O, 0.5 Å for Co and 0.6 Å for Pt", "note": "The lattice lengths are the unstrained crystal's, and the bare levels the strained film's.", "bare_work_function_eV": 5.07}, "fit": "2 cells of PtCoO₂(01-12) on 1 of NbBO₄(100), with [2-1-10] along [001], in 34.1 Å² and 112 atoms; the film is strained by +0.9% and −2.6% in the plane and +0.7% along its normal", "values": {"electron_barrier_eV": 0.82, "hole_barrier_eV": 3.49, "work_of_separation_J_per_m2": 1.1, "shortest_distance_across_A": 1.92, "interface_dipole_eV": -0.28}, "standard_errors": {}, "definitions": {"electron_barrier_eV": "The substrate's conduction edge less the Fermi level.", "hole_barrier_eV": "The Fermi level less the substrate's valence edge.", "work_of_separation_J_per_m2": "The energy to part the interface into two relaxed slabs, with the film still strained.", "shortest_distance_across_A": "The shortest distance between an atom of the substrate and one of the film.", "interface_dipole_eV": "How far joining raises the film's levels against the substrate's, from where a common vacuum level puts them."}, "search": ["the learned potential PET-MAD, with D3's dispersion, relaxed 32 placings, and has a work of separation of 1.07 J/m² for this one", "NbBO₄ ends, before relaxing and in one cell of its face, in O₂, Nb₂B₂O₄ at 1.1 Å, O₂ at 2.2 Å", "PtCoO₂ ends, before relaxing and in one cell of its face, in O, PtCo at 0.5 Å, O at 1.1 Å, O at 2.4 Å"], "other_endings": [], "bonding": "shortest distance across 1.92 Å (Co–O, the film's atom first); contacts within 1.17 times their covalent radii and 0.7 Å of both atoms' shortest: Co–O 2.9 per nm² at 1.92 Å, Pt–O 2.9 per nm² at 2.17 Å, O–Nb 2.9 per nm² at 2.51 Å, Pt–Nb 2.9 per nm² at 3.11 Å", "structure": {"cell_A": [[5.482, 0.0, 0.0], [0.0, 6.216, 0.0], [0.0, 0.0, 43.2]], "symbols": "O O Nb Nb B B O O O O O O O O Nb Nb B B O O O O O O O O Nb Nb B B O O O O O O O O Nb Nb B B O O O O O O O O Nb Nb B B O O O O O O O O Nb Nb B B O O O O O O O Co Pt O O Co Pt O O Co Pt O O Co Pt O O Co Pt O O Co Pt O O Co Pt O O Co Pt O O Co Pt O O Co Pt O", "substrate_atoms": 72, "positions_from_the_learned_potential_A": [[4.4, 3.11, 6.86], [5.2, 0.0, 6.86], [1.28, 6.21, 7.98], [2.83, 3.11, 7.98], [5.46, 3.1, 7.82], [4.13, 6.21, 7.83], [0.99, 2.02, 7.81], [3.12, 1.08, 7.81], [0.99, 4.19, 7.8], [3.12, 5.13, 7.8], [5.02, 6.21, 9.08], [4.58, 3.11, 9.08], [1.77, 6.21, 9.94], [2.35, 3.11, 9.94], [4.12, 3.11, 11.06], [5.47, 0.0, 11.06], [2.74, 6.22, 11.06], [1.38, 3.11, 11.06], [3.69, 5.1, 11.07], [0.42, 4.22, 11.07], [3.69, 1.11, 11.06], [0.42, 2.0, 11.07], [2.33, 3.11, 12.17], [1.78, 0.0, 12.17], [4.52, 3.11, 13.05], [5.07, 0.0, 13.05], [1.37, 0.0, 14.16], [2.74, 3.11, 14.16], [0.0, 3.11, 14.16], [4.11, 0.0, 14.16], [0.96, 2.0, 14.16], [3.15, 1.11, 14.16], [0.96, 4.22, 14.16], [3.15, 5.11, 14.16], [5.07, 0.0, 15.28], [4.52, 3.11, 15.28], [1.78, 0.0, 16.16], [2.33, 3.11, 16.16], [4.11, 3.11, 17.27], [0.0, 0.0, 17.27], [2.74, 0.0, 17.27], [1.37, 3.11, 17.27], [3.7, 5.11, 17.27], [0.41, 4.22, 17.27], [3.7, 1.11, 17.27], [0.41, 2.0, 17.27], [2.33, 3.11, 18.38], [1.78, 0.0, 18.38], [4.52, 3.11, 19.27], [5.07, 0.0, 19.27], [1.38, 6.21, 20.36], [2.73, 3.11, 20.37], [0.0, 3.11, 20.36], [4.12, 0.0, 20.38], [0.95, 2.0, 20.38], [3.16, 1.11, 20.39], [0.95, 4.22, 20.36], [3.17, 5.1, 20.37], [5.09, 6.22, 21.49], [4.53, 3.12, 21.5], [1.79, 6.15, 22.35], [2.29, 3.15, 22.36], [4.1, 3.07, 23.46], [0.03, 0.02, 23.47], [2.75, 6.18, 23.47], [1.41, 3.16, 23.54], [3.77, 5.14, 23.48], [0.36, 4.18, 23.7], [3.68, 1.11, 23.43], [0.47, 1.99, 23.56], [2.48, 3.34, 24.52], [1.77, 6.13, 24.54], [1.52, 1.09, 36.34], [0.15, 6.2, 35.83], [1.52, 2.97, 35.79], [1.52, 4.94, 35.36], [0.15, 0.37, 34.02], [1.52, 5.42, 33.51], [0.15, 2.31, 33.46], [0.15, 4.25, 32.96], [1.52, 5.92, 31.68], [0.15, 4.75, 31.14], [1.52, 1.64, 31.14], [1.52, 3.58, 30.62], [0.15, 5.24, 29.32], [1.53, 4.05, 28.79], [0.16, 0.95, 28.8], [0.13, 2.9, 28.28], [1.51, 4.5, 26.98], [0.12, 3.32, 26.49], [1.53, 0.27, 26.61], [1.45, 2.13, 26.14], [4.26, 1.09, 36.34], [2.89, 6.2, 35.83], [4.26, 2.97, 35.79], [4.26, 4.94, 35.36], [2.89, 0.37, 34.02], [4.26, 5.42, 33.51], [2.89, 2.31, 33.46], [2.89, 4.25, 32.96], [4.26, 5.92, 31.68], [2.89, 4.75, 31.14], [4.26, 1.64, 31.14], [4.26, 3.58, 30.6], [2.89, 5.24, 29.32], [4.25, 4.09, 28.76], [2.92, 0.97, 28.82], [2.92, 2.9, 28.24], [4.23, 4.56, 26.86], [2.83, 3.28, 26.39], [4.32, 0.28, 26.33], [4.28, 2.23, 25.79]], "relaxed_positions_A": [[4.4, 3.11, 6.86], [5.2, 0.0, 6.86], [1.28, 6.21, 7.98], [2.83, 3.11, 7.98], [5.46, 3.1, 7.82], [4.13, 6.21, 7.83], [0.99, 2.02, 7.81], [3.12, 1.08, 7.81], [0.99, 4.19, 7.8], [3.12, 5.13, 7.8], [5.02, 6.21, 9.08], [4.58, 3.11, 9.08], [1.77, 6.21, 9.94], [2.35, 3.11, 9.94], [4.12, 3.11, 11.06], [5.47, 0.0, 11.06], [2.74, 6.22, 11.06], [1.38, 3.11, 11.06], [3.69, 5.1, 11.07], [0.42, 4.22, 11.07], [3.69, 1.11, 11.06], [0.42, 2.0, 11.07], [2.33, 3.11, 12.17], [1.78, 0.0, 12.17], [4.52, 3.11, 13.05], [5.07, 0.0, 13.05], [1.37, 0.0, 14.16], [2.74, 3.11, 14.16], [0.0, 3.11, 14.16], [4.11, 0.0, 14.16], [0.96, 2.0, 14.16], [3.15, 1.11, 14.16], [0.96, 4.22, 14.16], [3.15, 5.11, 14.16], [5.07, 0.0, 15.28], [4.52, 3.11, 15.28], [1.78, 0.0, 16.16], [2.33, 3.11, 16.16], [4.11, 3.11, 17.27], [0.0, 0.0, 17.27], [2.74, 0.0, 17.27], [1.37, 3.11, 17.27], [3.7, 5.11, 17.27], [0.41, 4.22, 17.27], [3.7, 1.11, 17.27], [0.41, 2.0, 17.27], [2.33, 3.11, 18.38], [1.78, 0.0, 18.38], [4.52, 3.11, 19.27], [5.07, 0.0, 19.27], [1.37, 6.22, 20.37], [2.74, 3.11, 20.39], [0.0, 3.11, 20.37], [4.12, 0.0, 20.38], [0.95, 2.0, 20.38], [3.16, 1.12, 20.39], [0.95, 4.22, 20.37], [3.16, 5.11, 20.37], [5.09, 6.22, 21.49], [4.53, 3.12, 21.5], [1.8, 6.16, 22.35], [2.29, 3.15, 22.37], [4.11, 3.09, 23.48], [0.04, 0.03, 23.49], [2.75, 6.2, 23.48], [1.41, 3.16, 23.56], [3.78, 5.15, 23.49], [0.37, 4.18, 23.72], [3.69, 1.13, 23.46], [0.46, 2.01, 23.56], [2.48, 3.35, 24.54], [1.76, 6.16, 24.53], [1.54, 1.08, 36.4], [0.17, 6.2, 35.88], [1.54, 2.97, 35.84], [1.54, 4.94, 35.42], [0.17, 0.37, 34.08], [1.54, 5.42, 33.57], [0.17, 2.31, 33.52], [0.17, 4.25, 33.02], [1.54, 5.92, 31.73], [0.17, 4.75, 31.2], [1.54, 1.64, 31.2], [1.54, 3.57, 30.67], [0.17, 5.24, 29.37], [1.54, 4.05, 28.84], [0.15, 0.95, 28.86], [0.14, 2.88, 28.33], [1.52, 4.5, 27.03], [0.14, 3.3, 26.53], [1.54, 0.27, 26.66], [1.46, 2.12, 26.17], [4.28, 1.08, 36.4], [2.91, 6.2, 35.88], [4.28, 2.97, 35.84], [4.28, 4.94, 35.42], [2.91, 0.37, 34.08], [4.28, 5.42, 33.57], [2.91, 2.31, 33.52], [2.91, 4.25, 33.02], [4.28, 5.92, 31.73], [2.91, 4.75, 31.2], [4.28, 1.64, 31.2], [4.28, 3.57, 30.65], [2.91, 5.24, 29.37], [4.27, 4.08, 28.8], [2.93, 0.96, 28.85], [2.93, 2.89, 28.29], [4.25, 4.55, 26.91], [2.84, 3.27, 26.43], [4.34, 0.28, 26.35], [4.3, 2.24, 25.83]], "largest_force_eV_per_A": 0.048}, "notes_on_the_results": {"known_limit": "Against measurements of liquid metals on crystals with a gap, this method's works of separation did worse than predicting no change. They are those of ideal, clean faces, and can be many times the measured ones, above all on diamond, SiC and nitrides. "}, "run_times": ["structure search with the learned potential PET-MAD and D3 (112 atoms): 271 s on 16 vCPUs (AMD EPYC).", "r²SCAN+rVV10 potentials and edges of a bulk crystal in our DFT code (12 atoms): 6 s on 16 vCPUs (AMD EPYC).", "HSE06 band edges of a bulk crystal in our DFT code (12 atoms): 11 s on 16 vCPUs (AMD EPYC).", "r²SCAN+rVV10 relaxation of a slab in our DFT code, 3 runs (40 to 112 atoms): 58 to 627 s each on 16 vCPUs (AMD EPYC, Intel Xeon).", "r²SCAN+rVV10 single point of a slab in our DFT code, 3 runs (40 to 112 atoms): 36 to 213 s each on 16 vCPUs (AMD EPYC)."]}